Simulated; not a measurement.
{"property": "ideal tensile strength", "host": "ZnS", "host_structure": "zinc-blende", "load": "tension along [1 1 0]", "series": ["Ideal strengths of zinc-blende ZnS", "The ideal strength of zinc-blende crystals in tension along [1 1 0]"], "definition": "The crystal is stretched along [1 1 0], which is z, with its atoms and the other five stresses relaxed. The x axis is along [0 0 1]. The ideal strength is the first peak of the true stress against the engineering strain, along a path that keeps the cell's periodicity and the symmetry that the load leaves. It is an upper bound for a crystal with no defects, and real ones usually fail far below it.", "method": "r²SCAN, PBEsol and RPBE each relaxed the crystal and followed its own path, in VASP 6.6.1 (a patched build), in a cell of 2 atoms with 5,832 k-points and Gaussian smearing of 0.1 eV. All values are from plane waves to 600 eV and the PAW datasets Zn_GW and S_h. Stresses were corrected for the basis's Pulay stress. An optimiser of ours relaxed whatever the load's symmetry leaves free, until what was left should change the stress by about 1% or 0.02 GPa, though a point, even the peak, can be some 6% high where the crystal is about to give way. The highest point was then nudged, within that symmetry, and relaxed again more tightly. A fall of under 2% or 0.03 GPa isn't counted as a peak. The peak is the highest calculated point, so its strain can be off by half a step, and its stress can be about 2% low. HSE06 is a single point at r²SCAN's peak, on 125 k-points. Its stress is the slope of its energy along that path, with r²SCAN's change to the finer mesh added, so it only estimates its own peak. The runs had no spin. r²SCAN's path was tested near its highest stress, and further back if it was unstable there. The test took the phonons by finite displacements (Phonopy), at the 16 wavevectors of a supercell of 32 atoms with 64 k-points, and long waves in every direction from the elastic constants under that stress. It misses instabilities at other wavevectors, and any that has healed by that strain. Wavevectors are in the conventional cell's reciprocal vectors. Gaps are those on the k-mesh. There is no spin–orbit coupling, zero-point motion or temperature.", "known_errors": "On the cases calculated so far, the main method missed its check against published measurements, most of them taken from abstracts or at second hand: the limit in tension should be at least the strength of the best whiskers, nanowires and sheets, and was 2.4 times that at the median of 31 axes. But it was over 10% below in 5, mostly fcc metals along [1 1 0], whose measurements are themselves doubtful. Over all, the order was right in 84% of the pairs whose measurements differ by over 30%. In a sample of cases, a finer k-mesh with less smearing moved most peaks by under 1%, but several metals' by up to 7%. Where a curve pauses, the mesh can also decide whether that pause counts as the first peak, and so change the value severalfold. Single points in a second code, our DFT code, on the same structures gave most peak stresses within 2%, and all over 1 GPa within 6%. Where PBEsol's peak was estimated in the same way as HSE06's, as a test, it missed that functional's own by 1% at the median, but by over 10% in a few cases.", "peak_stress_GPa": {"r2SCAN": 11.9, "PBEsol": 11.8, "RPBE": 9.74, "HSE06": 12.1}, "agreement": "The methods span 2.36 GPa, or 21% of their mean size.", "strain_at_the_peak_percent": {"r2SCAN": 27.5, "PBEsol": 25.0, "RPBE": 25.0}, "how_the_path_ends": {"r2SCAN, PBEsol and RPBE": "The stress passes through a smooth peak."}, "earlier_instability": "In r²SCAN no tested phonon or long wave is clearly unstable at a strain of 20.0%, where the stress is 97% of its highest.", "peak_stress_over_modulus_under_this_load_r2SCAN": 0.12, "unstrained_crystal": {"space_group": "F-43m (216)", "conventional_cell_to_which_the_indices_refer": {"r2SCAN": {"a_ang": 5.393}, "PBEsol": {"a_ang": 5.36}, "RPBE": {"a_ang": 5.513}}, "modulus_under_this_load_from_the_elastic_constants_r2SCAN_GPa": 99, "the_same_from_a_parabola_through_the_path's_first_three_points_r2SCAN_GPa": 99, "structure_r2SCAN": {"cell_ang": [[2.696, -1.907, 1.907], [2.696, 1.907, 1.907], [0.0, 0.0, 3.813]], "atoms_ang": ["Zn 0.000 0.000 0.000", "S 1.348 0.000 1.907"]}}, "path_r2SCAN": {"columns": ["strain_percent", "stress_GPa", "energy_meV_per_atom", "volume_change_percent", "strain_along_x_percent", "strain_along_y_percent", "the_Zn–S_bond_that_stretches_most_ang", "gap_eV"], "rows": ["0.0 | 0.01 | 0.0 | 0.0 | 0.0 | 0.0 | 2.335 | 2.69", "1.0 | 0.98 | 0.7 | 0.4 | -0.6 | 0.0 | 2.341 | 2.64", "2.5 | 2.35 | 3.8 | 1.0 | -1.6 | 0.1 | 2.35 | 2.57", "5.0 | 4.43 | 14.2 | 1.8 | -3.2 | 0.2 | 2.367 | 2.46", "7.5 | 6.27 | 30.2 | 2.6 | -4.9 | 0.4 | 2.387 | 2.35", "10.0 | 7.84 | 50.9 | 3.2 | -6.7 | 0.6 | 2.409 | 2.26", "12.5 | 9.17 | 75.3 | 3.8 | -8.5 | 0.8 | 2.434 | 2.18", "15.0 | 10.2 | 102.6 | 4.2 | -10.4 | 1.1 | 2.46 | 2.13", "17.5 | 10.9 | 131.7 | 4.3 | -12.4 | 1.3 | 2.487 | 2.09", "20.0 | 11.5 | 161.8 | 4.4 | -14.3 | 1.5 | 2.514 | 2.06", "22.5 | 11.7 | 192.3 | 4.1 | -16.4 | 1.6 | 2.541 | 1.92", "25.0 | 11.8 | 222.7 | 3.7 | -18.3 | 1.6 | 2.569 | 1.78", "27.5 | 11.9 | 252.4 | 3.3 | -20.2 | 1.6 | 2.598 | 1.62", "30.0 | 11.7 | 281.2 | 2.6 | -22.2 | 1.4 | 2.627 | 1.48", "32.5 | 11.5 | 308.7 | 1.8 | -24.0 | 1.1 | 2.656 | 1.37"]}, "tests_of_stability_r2SCAN": {"columns": ["strain_percent", "lowest_phonon", "stiffness_of_the_softest_long_wave_GPa"], "rows": ["20.0 | 1.81 THz at q = (0, 0, 1) | 4.6"]}, "path_PBEsol_strain_percent_and_stress_GPa": "0.0 0.0; 1.0 0.95; 2.5 2.29; 5.0 4.38; 7.5 6.22; 10.0 7.82; 12.5 9.15; 15.0 10.2; 17.5 10.9; 20.0 11.4; 22.5 11.7; 25.0 11.8; 27.5 11.7; 30.0 11.3", "path_RPBE_strain_percent_and_stress_GPa": "0.0 -0.01; 1.0 0.83; 2.5 2.03; 5.0 3.84; 7.5 5.44; 10.0 6.76; 12.5 7.81; 15.0 8.62; 17.5 9.18; 20.0 9.53; 22.5 9.72; 25.0 9.74; 27.5 9.65; 30.0 9.46", "at_the_highest_stress_r2SCAN": {"space_group": "Imm2 (44)", "stresses_xx_yy_zz_yz_xz_xy_GPa_tension_positive": [0.01, -0.01, 11.9, 0.0, 0.0, 0.0], "bonds_in_the_cell_with_their_lengths_unstrained_and_here_ang": ["2 Zn–S: 2.34 to 2.60", "2 Zn–S: 2.34 to 2.30"], "structure": {"cell_ang": [[2.152, -1.937, 2.431], [2.152, 1.937, 2.431], [0.0, 0.0, 4.862]], "atoms_ang": ["Zn 0.079 0.000 0.000", "S 0.997 0.000 2.431"]}}, "gaps_there_on_HSE06's_mesh_eV": {"HSE06": 2.5, "r2SCAN": 1.96}, "run_times": ["r²SCAN relaxation of the crystal, in VASP (2 atoms): 142 s on 16 vCPUs (AMD EPYC).", "r²SCAN relaxations along the path, in VASP, 2 runs (2 atoms): 431 to 1,240 s each on 16 vCPUs (AMD EPYC).", "HSE06 single point at the peak, in VASP (2 atoms): 128 s on 32 vCPUs (Intel Xeon).", "r²SCAN single point at the peak, in VASP (2 atoms): 16 s on 16 vCPUs (AMD EPYC).", "r²SCAN phonons and stiffness of the unstrained crystal, in VASP (32 atoms): 3,180 s on 32 vCPUs (AMD EPYC).", "r²SCAN phonons and stiffness of the strained crystal, in VASP (32 atoms): 4,856 s on 32 vCPUs (AMD EPYC).", "PBEsol relaxation of the crystal, in VASP (2 atoms): 24 s on 16 vCPUs (AMD EPYC).", "PBEsol relaxations along the path, in VASP (2 atoms): 517 s on 16 vCPUs (Intel Xeon).", "RPBE relaxation of the crystal, in VASP (2 atoms): 23 s on 16 vCPUs (AMD EPYC).", "RPBE relaxations along the path, in VASP (2 atoms): 532 s on 16 vCPUs (Intel Xeon)."]}